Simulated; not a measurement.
{"series": "Ir clusters on β-Si₃N₄(0001) with 6.0 Si–H and 6.0 NH per nm²", "what_changes": "the number of atoms", "about": "These values are gathered from the members' own records, and the series may have further members that aren't given here. A pair of members is compared in the methods that have both. The methods disagree on it if two put it in opposite orders, each by more than any stated margin, and it's otherwise too close to tell if one is within that margin. Signs are counted likewise. A percentage is null where the mean size is within the margin. Agreement between methods doesn't show that they're right.", "quantities": [{"quantity": "energy per atom over the bulk metal, in eV", "methods_and_checks": ["Slab DFT in our DFT code, on the lowest flat and heaped clusters that a search with learned potentials and DFT found. Each semilocal method relaxed those, and any hybrid's or VASP's values are single points. A positive binding is a gain. One that breaks or much stretches a bond of the slab counts as reacted, and is used only where no other was found, or where most clusters react. A cluster is heaped if an atom sits on top of others, or stands over 1.2 Å above one and clearly further from the slab, so an upright one counts. Any other is called flat, and can be tilted, puckered or even three-dimensional. Either may be a saddle. This method missed our own marks against measurements. In r²SCAN+rVV10, dimers' binding on metals had a median error of 47% (0.09 eV; always guessing the measured median gives 34%), too strong in 6 of 14, with the right sign in 10 of 11 changes over 0.1 eV. Lone atoms' binding, nearly all on metals, had a median error of 26% (0.53 eV; always guessing the measured median gives 15%), too strong in 21 of 26, with the right sign in 48 of 62 changes over 0.1 eV. Whether the flat cluster of six is the lower gave the observed wetting in 50 of 59 pairs, and wrongly said 'wets' in 9 and 'does not wet' in 0, while guessing that metals alone are wetted gets 50. No nitride, silica or passivated face was among these. The search can miss a form's lowest cluster, and the slab, its mesh or a sheet's cell can be too small. A search of twice the effort from another seed, on 25 random pairs whose surface mostly stays intact, ended over 0.1 eV lower for 8 of 129 structures and as much higher for 1 (by at most 1.2 eV, or 11% of that one's binding against free atoms). It found 6 forms that the first hadn't, and missed 3. With a denser mesh (and a metal one layer thicker) or a wider sheet, the binding per atom of 12 clusters of four against free atoms moved by at most 0.09 eV (2%). Heaped less flat moved by at most 0.11 eV (10% of its mean size), but for one case whose new search missed the lowest heap, by 2.0 eV."], "members": [{"member": "2 atoms", "note": "The surface reacts, and a lower structure may well have been missed.", "r²SCAN+rVV10": 2.49, "PBEsol": 2.45, "rev-vdW-DF2": 2.42}, {"member": "3 atoms", "note": "The surface reacts, and a lower structure may well have been missed.", "r²SCAN+rVV10": 2.04, "PBEsol": 2.03, "rev-vdW-DF2": 2.06}], "agreement": {"margin": 0.04, "all methods": {"on_each_member's_sign": {"agree": 2, "disagree": 0}, "on_each_pair's_order": {"agree": 1, "disagree": 0}}, "PBEsol against r²SCAN+rVV10": {"on_each_member's_sign": {"agree": 2, "disagree": 0}, "on_each_pair's_order": {"agree": 1, "disagree": 0}, "mean_difference": -0.025, "mean_absolute_difference_as_percent_of_the_mean_size": 1.1, "mean_absolute_difference_in_changes_between_members_as_percent_of_their_mean_size": 6.7}, "rev-vdW-DF2 against r²SCAN+rVV10": {"on_each_member's_sign": {"agree": 2, "disagree": 0}, "on_each_pair's_order": {"agree": 1, "disagree": 0}, "mean_difference": -0.025, "mean_absolute_difference_as_percent_of_the_mean_size": 2.0, "mean_absolute_difference_in_changes_between_members_as_percent_of_their_mean_size": 20.0}}}]}